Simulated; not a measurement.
{"series": "Ni clusters on bare InP(110)", "what_changes": "the number of atoms", "about": "These values are gathered from the members' own records, and the series may have further members that aren't given here. A pair of members is compared in the methods that have both. The methods disagree on it if two put it in opposite orders, each by more than any stated margin, and it's otherwise too close to tell if one is within that margin. Signs are counted likewise. A percentage is null where the mean size is within the margin. Agreement between methods doesn't show that they're right.", "quantities": [{"quantity": "energy per atom over the bulk metal, in eV", "methods_and_checks": ["Slab DFT in our DFT code, on the lowest flat and heaped clusters that a search with learned potentials and DFT found. Each semilocal method relaxed those, and any hybrid's or VASP's values are single points. A positive binding is a gain. One that breaks or much stretches a bond of the slab counts as reacted, and is used only where no other was found, or where most clusters react. A cluster is heaped if an atom sits on top of others, or stands over 1.2 Å above one and clearly further from the slab, so an upright one counts. Any other is called flat, and can be tilted, puckered or even three-dimensional. Either may be a saddle. This method missed our own marks against measurements. In r²SCAN+rVV10, dimers' binding on metals had a median error of 47% (0.09 eV; always guessing the measured median gives 34%), too strong in 6 of 14, with the right sign in 10 of 11 changes over 0.1 eV. Lone atoms' binding, nearly all on metals, had a median error of 26% (0.53 eV; always guessing the measured median gives 15%), too strong in 21 of 26, with the right sign in 48 of 62 changes over 0.1 eV. Whether the flat cluster of six is the lower gave the observed wetting in 50 of 59 pairs, and wrongly said 'wets' in 9 and 'does not wet' in 0, while guessing that metals alone are wetted gets 50. No nitride, silica or passivated face was among these. The search can miss a form's lowest cluster, and the slab, its mesh or a sheet's cell can be too small. A search of twice the effort from another seed, on 25 random pairs whose surface mostly stays intact, ended over 0.1 eV lower for 8 of 129 structures and as much higher for 1 (by at most 1.2 eV, or 11% of that one's binding against free atoms). It found 6 forms that the first hadn't, and missed 3. With a denser mesh (and a metal one layer thicker) or a wider sheet, the binding per atom of 12 clusters of four against free atoms moved by at most 0.09 eV (2%). Heaped less flat moved by at most 0.11 eV (10% of its mean size), but for one case whose new search missed the lowest heap, by 2.0 eV."], "members": [{"member": "2 atoms", "note": "The surface reacts, and a lower structure may well have been missed.", "r²SCAN+rVV10": 0.56, "PBEsol": 0.29, "rev-vdW-DF2": 0.28}, {"member": "3 atoms", "note": "The surface reacts, and a lower structure may well have been missed.", "r²SCAN+rVV10": 0.56, "PBEsol": 0.27, "rev-vdW-DF2": 0.31}], "agreement": {"margin": 0.04, "all methods": {"on_each_member's_sign": {"agree": 2, "disagree": 0}, "on_each_pair's_order": {"agree": 0, "disagree": 0, "too_close_to_tell": 1}}, "PBEsol against r²SCAN+rVV10": {"on_each_member's_sign": {"agree": 2, "disagree": 0}, "on_each_pair's_order": {"agree": 0, "disagree": 0, "too_close_to_tell": 1}, "mean_difference": -0.28, "mean_absolute_difference_as_percent_of_the_mean_size": 50.0, "mean_absolute_difference_in_changes_between_members_as_percent_of_their_mean_size": null}, "rev-vdW-DF2 against r²SCAN+rVV10": {"on_each_member's_sign": {"agree": 2, "disagree": 0}, "on_each_pair's_order": {"agree": 0, "disagree": 0, "too_close_to_tell": 1}, "mean_difference": -0.265, "mean_absolute_difference_as_percent_of_the_mean_size": 47.3, "mean_absolute_difference_in_changes_between_members_as_percent_of_their_mean_size": null}}}]}